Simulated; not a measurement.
{"formula": "Ti13Ge3", "space_group": "Pmm2", "property": "Bader charges", "method": {"name": "r²SCAN, with Bader's analysis of the density", "program": "our DFT code", "known_error": "In our tests on over 100 crystals, our DFT code's and VASP's mean charges of an element differed by 0.01 e in the median, and by about 0.3 e at most, in perchlorates, where our DFT code's match a calculation with all the electrons."}, "notes": ["Sites are numbered by element in the order of the structure's list, and are given only where an element's atoms differ by 0.05 e or more.", "A Bader charge is not an oxidation state: in a salt it's usually smaller, and in an alloy it also counts how the atoms share the space.", "Our own script averages the atoms' charges, and gives any maximum of the density on a bond between two like atoms of a non-metal or metalloid to those atoms.", "Electrons between the atoms, as in an electride, count as an atom's unless the density has a maximum there."], "caution": "The crystal's structure or ground state is in some doubt; see the notes after the results.", "values": {"mean_charges_e": {"Ti": 0.42, "Ge": -1.83}, "charges_of_unlike_sites_e": {"Ti1": 0.65, "Ti2": -0.29, "Ti3": 0.61, "Ti4": 0.61, "Ti5": 0.52, "Ti6": 0.48, "Ti7": 0.53, "Ti8": 0.19, "Ti9": 0.5, "Ge1": -1.84, "Ge2": -1.85, "Ge3": -1.78}, "mean_basin_volumes_Å3": {"Ti": 14.7, "Ge": 23.9}}, "structure": {"cell": {"a": 4.58, "b": 6.081, "c": 9.422}, "sites": [["Ti", "1a", 0, 0, 0], ["Ti", "1a", 0, 0, 0.4653], ["Ti", "1b", 0, 0.5, 0.4956], ["Ti", "1c", 0.5, 0, 0.2672], ["Ti", "1d", 0.5, 0.5, 0.7778], ["Ti", "2g", 0, 0.2281, 0.7361], ["Ti", "2g", 0, 0.2749, 0.2307], ["Ti", "2h", 0.5, 0.2303, 0.5408], ["Ti", "2h", 0.5, 0.2733, 0.0383], ["Ge", "1b", 0, 0.5, 0.9666], ["Ge", "1c", 0.5, 0, 0.8072], ["Ge", "1d", 0.5, 0.5, 0.3036]], "relaxed_in": "r²SCAN", "starting_structure": "a guess, made by putting other elements into another crystal's structure, and relaxing or resizing it with learned potentials"}, "ground_state": {"method": "r²SCAN", "program": "our DFT code", "energy_above_hull_meV_per_atom": 74, "magnetic_order": "ferrimagnetic"}, "notes_on_the_results": {"notes": ["The remaining notes are on the crystal's structure and ground state.", "The crystal's relaxation moved far from the starting structure.", "DFT often gives a metal weak moments that the real one lacks, so this one's may not be real."]}, "run_times": {"this_property": ["Our DFT code, r²SCAN single point with Bader charges (16 atoms, 336 k-points, spin-polarised): 3.2 min on 16 vCPUs (AMD EPYC)."]}}